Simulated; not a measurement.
{"formula": "Ca3Au7Sn4", "space_group": "Imm2", "property": "plasma frequency and Fermi velocity", "method": {"name": "r²SCAN", "program": "The DFT code and BoltzTraP2 26.3.1", "known_error": "In our tests on 28 metals, its plasma frequencies missed the measured ones by 13% in the median and were mostly too high, most of all in the magnets Fe and FeSn, at 1.7 and 2.6 times the measured."}, "notes": ["BoltzTraP2 interpolated the bands from 818 irreducible k-points. The sums over the Fermi surface are at 300 K, without spin–orbit coupling. The plasma frequency is Drude's, unscreened. All electrons are taken to have one mean free path λ, which isn't calculated. Correlations that make electrons heavier are left out."], "values": {"plasma_frequency_eV": 3.81, "rms_fermi_velocity_1e5_m_per_s": 5.95, "resistivity_times_mean_free_path_1e-16_ohm_m2": 22.2, "lowest_plasma_frequency_eV": 3.03, "highest_plasma_frequency_eV": 4.66, "resistivity_times_mean_free_path_along_best_axis_1e-16_ohm_m2": 16.1, "resistivity_times_mean_free_path_along_worst_axis_1e-16_ohm_m2": 29.0}, "structure": {"cell": {"a": 4.573, "b": 13.414, "c": 10.255}, "sites": [["Ca", "2a", 0, 0, 0], ["Ca", "4d", 0, 0.3107, 0.0249], ["Au", "2a", 0, 0, 0.5165], ["Au", "2b", 0, 0.5, 0.1956], ["Au", "2b", 0, 0.5, 0.8361], ["Au", "4d", 0, 0.1288, 0.74], ["Au", "4d", 0, 0.3443, 0.6336], ["Sn", "4d", 0, 0.1258, 0.2853], ["Sn", "4d", 0, 0.3312, 0.3731]], "relaxed_in": "r²SCAN", "starting_structure": "a guess, made by putting other elements into another crystal's structure, and relaxing or resizing it with learned potentials"}, "ground_state": {"method": "r²SCAN", "program": "dft", "energy_above_hull_meV_per_atom": 22, "magnetic_order": "none"}, "notes_on_the_results": {"notes": ["The plasma frequency is 4.66 eV along a, 3.54 along c and 3.03 along b, with a root mean square of 3.81. On their own k-mesh, these sums have 0.35 states per eV and atom at the Fermi level.", "The resistivity times λ is 16.1 × 10⁻¹⁶ Ω m² along a, 26.0 along c and 29.0 along b, with a harmonic mean of 22.2."]}, "run_times": {"this_property": ["r²SCAN single point with band energies, 7 runs (14 atoms, 135 k-points): from 37 s (bands at 120 k-points) to 2.3 min (bands at 320 k-points) on 16 vCPUs (Intel Xeon), summing to 11 min.", "BoltzTraP2, band interpolation and Boltzmann transport, 4 runs (14 atoms, 6 bands): from 4 s (54 irreducible k-points) to 8 s (818 irreducible k-points) on 4 vCPUs (Intel Xeon), summing to 23 s.", "Together these used 2.9 vCPU-hours."]}}